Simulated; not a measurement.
{"film": "amorphous InGaZnO₄ of low density (5.53 g/cm³)", "defect": "an oxygen vacancy", "series": "Oxygen vacancies in amorphous InGaZnO₄ of low density (5.53 g/cm³), from site to site", "method": "Plane-wave PAW DFT in our DFT code, at the one k-point (¼, ¼, ¼) and at the film's own fixed lattice. r²SCAN found the structures, with the middle of a smooth cutoff at 330 eV in the searches and then at 540 eV. HSE06, DD-PBE0 and HISS are single points at those structures, at 510 eV. DD-PBE0 has 1/ε∞ = 0.292 of exact exchange, by the film's calculated ε∞, and HISS is a double range-separated hybrid. An even number of electrons was relaxed without spin, and then tested for a lower magnetic state in r²SCAN, but in the hybrids only at saddles with a narrow gap. \"HSE06, relaxed\" is no single point, but has each structure converged again in HSE06. At each charge DFT relaxed starting structures about the site, and for a full shell that stayed there a learned potential proposed more. The lowest form at the site was taken, which needn't be the lowest in the cell. Where hops were searched, it then settled, step by step, into any lower minimum that it reaches with its electrons kept, either over less than 0.2 eV or, if that minimum is no hop away, by a way no higher than its lowest hop. Values are for the settled form unless they say otherwise. A vacancy lies at that O site of the perfect film which is left over when all O are matched to those by the least movement, so it can move while trapped electrons stay on some of the same metals. An ionised one often settles at another site, and its main level then includes that move. Annealing, which wasn't done, would let an ionised one find lower sites and the glass close up further about it, and so raise its levels. A hop moves an O or H by over 1.5 Å to another site, or changes what an H is bonded to. It keeps any trapped electrons at every minimum and saddle on its way, and in r²SCAN has a barrier back of at least 0.15 eV. Its barrier is r²SCAN's highest saddle over the start, with no zero-point energy or correction for images. Where it has several, those within 0.1 eV of that one were tested too, and some lower ones, as where its prefactor is large. Its rate adds the waiting time over any of them that lengthens the wait by a quarter or more in some method. An untested one may still be the slowest. A rate is along that one way, and counts no time in any minimum but the start. A hop's end may fall further. A single hop may be undone, so these aren't the activation energies of diffusion. Climbing-image nudged elastic bands (NEBs) ran towards the likeliest neighbouring minima. A saddle was sought at each hump, and any that converged was relaxed down both sides, until saddles, or NEBs with no hump, joined the two ends, or a few rounds had run. The lowest hops found are given, with each sort of end in turn. Rates are from harmonic transition-state theory with quantum modes and no thermal expansion, times Skodje and Truhlar's tunnelling factor for a parabolic barrier. A prefactor is one saddle's rate divided by exp(−barrier/kT), so it includes the zero-point energy, which the barrier leaves out. Every method's rate has r²SCAN's prefactor, in which any other mode within 15 cm⁻¹ of zero counts as 15. The modes are the whole cell's, at the lower cutoff. Structures and charges are r²SCAN's. In, Ga and Zn count as bonded to O within 2.65, 2.35 and 2.5 Å, and to H within 2.45, 2.2 and 2.25. A bond to O is broken or made if it passes that by 0.15 Å on both sides. Coordinates are in Å from the O, the vacant site, the H or the middle of two H.", "film's_making": "The film is modelled by 8 cubic, periodic and stoichiometric cells of 168 atoms, with no surface and no hydrogen of their own. A learned potential cooled each from a melt, at 10 K/ps from 1,900 to 700 K, in a swollen box that it then released, which left it less dense, with wider voids. r²SCAN relaxed the cells to zero pressure, though a cube keeps a shear stress of about 1 GPa, and aged them: it put a vacancy (neutral, and +2) or a proton at each O, or a hydride beside each metal atom, relaxed, undid that and relaxed again, and kept any form that was over 0.04 eV lower with no O–O or metal–metal bond. A wider search can still find lower ones. A sputtered or ALD film isn't made so, and its structure may differ.", "known_errors": "At 34 sites r²SCAN's search was repeated with twice the effort and another seed. Of their 50 lowest barriers, 37 stayed within 0.05 eV. The rest moved by a median of 24%, and three several-fold, mostly as the defect began in another form. At the full cutoff and with opposite finite differences, 12 hops' r²SCAN prefactors moved by 0.08 of a decade (root mean square; 20%), but the harmonic approximation itself wasn't tested. Converged again in cells eight times as large, in r²SCAN at the lower cutoff, 61 barriers moved by 0.10 eV (root mean square; 12% of their mean), and most where the defect rearranges the film widely. Nine more had saddles whose filled level lay over r²SCAN's conduction edge or within 0.3 eV of it, and at least four of those ionised. Even with their electrons kept at the defect, the nine fell by 25% on average (17% in HSE06 at those structures), and two by over 75%. At the same structures, 31 r²SCAN barriers differed in VASP by 0.05 eV (root mean square; 6%). Against the RPA at the same structures, 36 barriers of defects with H were on average 12% lower in r²SCAN, and 7 to 8% in HSE06 and DD-PBE0, while HISS's scattered by 12%. For 24 of bare vacancies, the root mean square difference was 5% in HSE06 and DD-PBE0, 10% in r²SCAN and 14% in HISS. ", "lab_check": "We found no measured barrier or rate that is known to be this defect's, so these values are unchecked. Models of films' anneals and transistors' drift that were built on like calculations have missed their tests against measurements.", "cell": {"atoms": "In24 Ga24 Zn24 O96", "side_Å": 13.14, "film's_density_g/cm³": 5.53}, "site": "cell 7, site 152 (InGaZn2), an O that was chosen at random, apart from its cell's others", "charges": [{"charge": "+2", "start": {"vacant_O_site_in_the_perfect_film,_which_isn't_the_chosen_one": {"its_metals_(and_how_many_O_each_has)": "Ga at 1.92 Å (5 O), Ga at 1.95 Å (5 O), Zn at 2.09 Å (5 O), Ga at 2.14 Å (5 O)", "Bader_charge_e": -1.35, "electron's_potential_energy_over_the_mean_at_O_eV": 0.55}}, "search": "17 relaxations at neighbouring places, 33 NEBs and 33 saddles", "hops": [{"hop": "the vacancy moves", "saddles_on_the_way": 1, "film's_change": {"furthest_move": "O by 1.81 Å", "move_over_0.5_Å": "3 O and 1 In", "bonds_broken": "1 In–O", "bonds_made": "1 In–O and 2 Ga–O"}, "saddle": {"its_unstable_mode_moves_most": "O", "moving_O's_metals": "Ga at 1.75 Å (4 O), Zn at 1.89 Å (4 O)", "atoms_within_3.5_Å_of_the_moving_O_xyz": "O 0.00 0.00 0.00; Ga -0.77 -1.40 0.71; Zn 1.66 0.89 0.11; O 1.16 2.24 -1.22; Ga -0.45 -1.57 -2.30; O -1.01 -2.55 -0.82; O -0.68 0.15 -2.88; O 0.16 -2.20 2.07; O -2.52 -1.49 1.13; O 2.55 0.34 1.87; O 3.11 -0.40 -0.64; Ga 0.60 1.52 -2.82; In 1.17 -0.68 3.01; O 0.45 2.99 1.48", "imaginary_wavenumber_cm⁻¹": 131}, "end": {"metals_about_the_emptied_site": "In2GaZn"}, "end_over_the_start_eV": {"r²SCAN": 0.65, "HSE06": 0.68, "DD-PBE0": 0.7, "HISS": 0.77, "HSE06, relaxed": 0.68}, "barrier_eV": {"r²SCAN": 0.95, "HSE06": 1.0, "DD-PBE0": 1.02, "HISS": 1.09, "HSE06, relaxed": 1.0}, "barrier's_range_across_methods": {"eV": 0.14, "percent_of_their_mean": 14}, "repeats": [{"method": "r²SCAN in VASP 6.6.1, with its usual PAW potentials (In_d, Ga_d, Zn, O and H), at 600 eV and at the same k-point and structures. Where a filled level lies within 0.5 eV of the conduction edge, the lower of a singlet and a triplet is taken. A charged cell's PBEsol start warns of BRMIX, as it begins from neutral atoms.", "barrier_eV": 0.95}], "zero-point_change_eV": -0.02, "rates": {"100 °C": {"prefactor_THz": 9.8, "log10_of_the_rate_per_second": {"r²SCAN": 0.1, "HSE06": -0.5, "DD-PBE0": -0.7, "HISS": -1.8, "HSE06, relaxed": -0.5}, "range_in_decades": 1.9}, "250 °C": {"prefactor_THz": 9.3, "log10_of_the_rate_per_second": {"r²SCAN": 3.8, "HSE06": 3.4, "DD-PBE0": 3.2, "HISS": 2.5, "HSE06, relaxed": 3.4}, "range_in_decades": 1.3}, "400 °C": {"prefactor_THz": 9.1, "log10_of_the_rate_per_second": {"r²SCAN": 5.8, "HSE06": 5.5, "DD-PBE0": 5.4, "HISS": 4.8, "HSE06, relaxed": 5.5}, "range_in_decades": 1.0}}}, {"hop": "the vacancy moves", "saddles_on_the_way": 3, "at_the_highest": "a rearrangement on the way", "film's_change": {"furthest_move": "O by 2.13 Å", "move_over_0.5_Å": "14 O, 4 Zn, 2 In and 1 Ga", "bonds_broken": "3 In–O, 2 Ga–O and 5 Zn–O", "bonds_made": "4 In–O, 2 Ga–O and 4 Zn–O"}, "saddle": {"its_unstable_mode_moves_most": "O", "moving_O's_metals": "Zn at 1.89 Å (4 O), Zn at 1.95 Å (4 O), Zn at 1.97 Å (4 O)", "atoms_within_3.5_Å_of_the_moving_O_xyz": "O 0.00 0.00 0.00; Zn -1.56 0.62 -0.86; Zn 1.02 -1.46 0.80; Zn 1.12 1.51 0.59; O 1.76 0.16 1.90; In -1.80 -0.82 1.95; O -1.98 -1.18 -1.83; O -3.03 0.07 0.36; In 2.53 -0.52 -1.80; O 2.81 -1.51 0.03; O 2.94 1.41 -0.47; Ga -0.51 -1.45 -3.01; O 0.57 3.27 0.92; O -2.08 2.68 0.67; O 0.43 -3.23 1.21", "imaginary_wavenumber_cm⁻¹": 144}, "end": {"metals_about_the_emptied_site": "InZn3"}, "end_over_the_start_eV": {"r²SCAN": 0.98, "HSE06": 1.04, "DD-PBE0": 1.09, "HISS": 1.16, "HSE06, relaxed": 1.04}, "barrier_eV": {"r²SCAN": 1.63, "HSE06": 1.66, "DD-PBE0": 1.67, "HISS": 1.64, "HSE06, relaxed": 1.65}, "barrier's_range_across_methods": {"eV": 0.04, "percent_of_their_mean": 2}, "zero-point_change_eV": 0.04, "other_saddles_that_slow_it": [{"over_r²SCAN's_highest_eV": {"r²SCAN": 0.0, "HSE06": -0.02, "DD-PBE0": -0.02, "HISS": -0.05}, "imaginary_wavenumber_cm⁻¹": 95, "zero-point_change_eV": 0.03, "prefactor_THz": {"100 °C": 15.0, "250 °C": 20.0, "400 °C": 23.0}}], "rates": {"100 °C": {"prefactor_THz": 7.2, "log10_of_the_rate_per_second": {"r²SCAN": -9.3, "HSE06": -9.6, "DD-PBE0": -9.7, "HISS": -9.3, "HSE06, relaxed": -9.5}, "range_in_decades": 0.4}, "250 °C": {"prefactor_THz": 9.8, "log10_of_the_rate_per_second": {"r²SCAN": -2.9, "HSE06": -3.1, "DD-PBE0": -3.2, "HISS": -2.9, "HSE06, relaxed": -3.0}, "range_in_decades": 0.3}, "400 °C": {"prefactor_THz": 11.0, "log10_of_the_rate_per_second": {"r²SCAN": 0.7, "HSE06": 0.5, "DD-PBE0": 0.5, "HISS": 0.7, "HSE06, relaxed": 0.6}, "range_in_decades": 0.2}}, "notes": ["Its rates count the other saddle given too, while the barrier and the prefactor beside them are those of r²SCAN's highest alone. A height over it is from single points at both saddles, as the search left them, with spin tested only at a narrow gap. Relaxed HSE06 takes HSE06's."]}, {"hop": "the vacancy moves", "saddles_on_the_way": 1, "film's_change": {"furthest_move": "O by 2.25 Å", "move_over_0.5_Å": "6 O, 4 Ga and 1 Zn", "bonds_broken": "1 In–O, 2 Ga–O and 2 Zn–O", "bonds_made": "2 In–O, 5 Ga–O and 2 Zn–O"}, "saddle": {"its_unstable_mode_moves_most": "O", "moving_O's_metals": "Ga at 1.83 Å (4 O), Ga at 1.85 Å (4 O), Zn at 2.42 Å (5 O)", "atoms_within_3.5_Å_of_the_moving_O_xyz": "O 0.00 0.00 0.00; Ga -0.30 -1.81 0.04; Ga 0.98 1.20 -1.01; Zn -1.31 0.18 2.02; O -1.73 -1.67 1.30; O 2.67 0.49 -0.57; O 1.42 -2.37 0.32; O -2.11 1.56 0.96; In 2.62 -0.72 1.06; O 0.63 2.88 -0.58; Ga -2.74 1.14 -0.66; O 1.47 0.74 -2.76; O -1.34 -2.84 -1.04", "imaginary_wavenumber_cm⁻¹": 92}, "end": {"metals_about_the_emptied_site": "Ga3Zn"}, "end_over_the_start_eV": {"r²SCAN": 1.19, "HSE06": 1.28, "DD-PBE0": 1.31, "HISS": 1.45, "HSE06, relaxed": 1.28}, "barrier_eV": {"r²SCAN": 1.88, "HSE06": 1.91, "DD-PBE0": 1.91, "HISS": 1.96, "HSE06, relaxed": 1.91}, "barrier's_range_across_methods": {"eV": 0.08, "percent_of_their_mean": 4}, "zero-point_change_eV": 0.0, "rates": {"100 °C": {"prefactor_THz": 15.0, "log10_of_the_rate_per_second": {"r²SCAN": -12.2, "HSE06": -12.6, "DD-PBE0": -12.6, "HISS": -13.3, "HSE06, relaxed": -12.7}, "range_in_decades": 1.1}, "250 °C": {"prefactor_THz": 17.0, "log10_of_the_rate_per_second": {"r²SCAN": -4.8, "HSE06": -5.1, "DD-PBE0": -5.2, "HISS": -5.6, "HSE06, relaxed": -5.2}, "range_in_decades": 0.8}, "400 °C": {"prefactor_THz": 18.0, "log10_of_the_rate_per_second": {"r²SCAN": -0.8, "HSE06": -1.0, "DD-PBE0": -1.0, "HISS": -1.4, "HSE06, relaxed": -1.1}, "range_in_decades": 0.6}}}]}, {"charge": "0", "start": {"vacant_O_site_in_the_perfect_film": {"its_metals_(and_how_many_O_each_has)": "Ga at 1.90 Å (5 O), Zn at 2.02 Å (4 O), In at 2.11 Å (6 O), Zn at 2.12 Å (5 O)", "Bader_charge_e": -1.29, "electron's_potential_energy_over_the_mean_at_O_eV": 0.04}, "trapped_electrons": {"of_the_highest_filled_level": "In with 4 O has 25% (and gains 0.83 e), Zn with 3 O has 12% (and gains 0.23 e)", "closest_of_those_metals": "In–Zn at 2.65 Å, against 2.97 in the perfect film"}}, "search": "12 relaxations at neighbouring places, 12 NEBs and 15 saddles", "ionising": "It can give electrons to the conduction band. In r²SCAN the lowest such way found has its top 0.10 eV over the start. That is only an upper bound, and has no rate, since the band lies well over its true edge at this k-point.", "hops": "None with a converged saddle and its electrons trapped all the way was found within about 3.5 eV, which doesn't show that there is none."}], "note_on_the_runs": "A run of rough relaxations has up to four, with the time of all and the steps of the longest.", "run_times": ["rough r²SCAN relaxations of a search, in our DFT code, 9 runs (167 atoms): 242 to 505 s each on 8 vCPUs (AMD EPYC).", "rough r²SCAN bands, with their saddles and descents, in our DFT code, 45 runs (167 atoms): 93 to 1,993 s each on 8 vCPUs (AMD EPYC, Intel Xeon).", "r²SCAN saddle search and single point, in our DFT code, 4 runs (167 atoms): 284 to 405 s each on 8 vCPUs (AMD EPYC).", "single points in HSE06, DD-PBE0, HISS, with the search for lower states, in our DFT code, 6 runs (167 atoms): 40 to 83 s each on one H200.", "HSE06 saddle search and single point, in our DFT code, 3 runs (167 atoms): 28 to 29 s each on one H200.", "r²SCAN relaxation and single point, in our DFT code, 3 runs (167 atoms): 227 to 297 s each on 8 vCPUs (AMD EPYC).", "HSE06 relaxation and single point, in our DFT code, 3 runs (167 atoms): 20 to 28 s each on one H200.", "the whole cell's rough r²SCAN force constants, by finite differences, in our DFT code, 4 runs (167 atoms): 173 to 232 s each on one H200.", "the whole cell's rough r²SCAN force constants, by finite differences, in our DFT code (167 atoms): 211 s on one H100.", "single points in r²SCAN, HSE06, DD-PBE0, HISS, with the search for lower states, in our DFT code, 2 runs (167 atoms): 51 to 114 s each on one H100."]}